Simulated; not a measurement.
{"series": "Local modes of Si_As–v_As in zinc-blende GaAs, by charge", "what_changes": "the charge", "about": "These values are gathered from the members' own records, and the series may have further members that aren't given here. A pair of members is compared in the methods that have both. The methods disagree on it if two put it in opposite orders, each by more than any stated margin, and it's otherwise too close to tell if one is within that margin. Signs are counted likewise. A percentage is null where the mean size is within the margin. Agreement between methods doesn't show that they're right.", "quantities": [{"quantity": "the harmonic wavenumber of the highest local vibrational mode of the defect's light atoms and their neighbours, in cm⁻¹", "methods_and_checks": ["Plane-wave PAW DFT in VASP, by finite displacements, in cells of 64 to 224 sites. Each method relaxes the defect itself, on one fixed lattice. A mode counts as local only outside the host's phonon bands, so a defect with none may still vibrate faster than one whose mode lies in a gap between them. Another method's value is for the mode that is highest in r²SCAN, though it may not be that method's own highest. It's r²SCAN's value times their ratio, which may be from a smaller cell or fewer k-points. A small v is a vacancy. For modes of heavier atoms, r²SCAN passed a check against 45 measured lines in semiconductors, with none in an oxide. It found no mode for one. Its harmonic values of the rest were 2.0% off on average and 9% at worst, and its changes between defects in one host were 8% off, with the right sign in 269 of the 270 that were over 3%. HSE06 was about 2% off, and PBEsol and RPBE 3 to 4% too low."], "members": [{"member": "0", "note": "In r²SCAN it lies 44% above the host's phonon bands. The light atom with the largest share is Si (79%), which is nearest to Ga at 2.34 Å and Ga at 2.37 Å.", "r²SCAN": 411.0, "HSE06": 414.0, "PBEsol": 398.0, "RPBE": 395.0}, {"member": "+2", "note": "In r²SCAN it lies 48% above the host's phonon bands. The light atom with the largest share is Si (79%), which is nearest to Ga at 2.33 Å and Ga at 2.36 Å.", "r²SCAN": 422.0, "HSE06": 425.0, "PBEsol": 410.0, "RPBE": 422.0}], "agreement": {"margin": 10.0, "all methods": {"on_each_member's_sign": {"agree": 2, "disagree": 0}, "on_each_pair's_order": {"agree": 1, "disagree": 0}}, "HSE06 against r²SCAN": {"on_each_member's_sign": {"agree": 2, "disagree": 0}, "on_each_pair's_order": {"agree": 1, "disagree": 0}, "mean_difference": 3.0, "mean_absolute_difference_as_percent_of_the_mean_size": 0.7, "mean_absolute_difference_in_changes_between_members_as_percent_of_their_mean_size": 0.0}, "PBEsol against r²SCAN": {"on_each_member's_sign": {"agree": 2, "disagree": 0}, "on_each_pair's_order": {"agree": 1, "disagree": 0}, "mean_difference": -12.5, "mean_absolute_difference_as_percent_of_the_mean_size": 3.0, "mean_absolute_difference_in_changes_between_members_as_percent_of_their_mean_size": 9.1}, "RPBE against r²SCAN": {"on_each_member's_sign": {"agree": 2, "disagree": 0}, "on_each_pair's_order": {"agree": 1, "disagree": 0}, "mean_difference": -8.0, "mean_absolute_difference_as_percent_of_the_mean_size": 1.9, "mean_absolute_difference_in_changes_between_members_as_percent_of_their_mean_size": 145.5}}}]}